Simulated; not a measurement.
{"property": "nucleation of a metal on a surface: a small cluster, flat against heaped", "metal": "Ag", "atoms": 5, "substrate": "bare RuO₂(110)", "series": ["Ag clusters on bare RuO₂(110), by the number of atoms", "Clusters of 5 atoms on bare RuO₂(110), by the metal", "Clusters of 5 Ag atoms, by the substrate"], "slab": "The slab was cut from the bulk crystal, with 3 trilayers. The lowest is held at the bulk's places. Its cell has 108 atoms. This slab's lowest state is magnetic in r²SCAN+rVV10, and more weakly so in RPBE, which wasn't checked against a measurement.", "method": "Plane-wave PAW DFT, with a dipole correction, a 3×3 k-mesh and 0.15 eV of Gaussian smearing, from which the energies are extrapolated to none. PBEsol (cutoff 510 eV) chose the structures. r²SCAN+rVV10 (570 eV) and RPBE (510 eV) relaxed those again wherever they give a value, with no wider search. All are on r²SCAN+rVV10's lattice. In the DFT code each final energy had a search for lower electronic states with collinear spins, which doesn't try every magnetic order. There is no spin–orbit, zero-point or thermal term, and no vibrations were calculated. The free atom is in each method's lowest state, which needn't be the real atom's.", "search": "The learned potentials PET-MAD-S v1.6.0 and PET-OMat-S v1.0.0 (with D3) and a third one relaxed 470 random, grown and altered starts, and any that split or came within 4.3 Å of its periodic image was dropped. PBEsol at 450 eV on a 2×2 k-mesh shifted off Γ began to relax 18 of their low structures, and went on with 4, of which 3 had the full settings. A potential also chose some of the relaxations' steps, but every structure here ends on DFT's own forces (at most 0.06 eV/Å, or 0.08 in the other relaxed methods).", "definitions": "A cluster is heaped if an atom sits on top of others, or stands over 1.2 Å above one and clearly further from the slab, so an upright one counts. Any other is called flat, and can be tilted, puckered or even three-dimensional. Either may be a saddle. One under which a bond of the slab has parted counts apart, as reacted. Reactions, alloying and defects weren't searched for. But for their difference, the energies are of the lower of flat and heaped, and a positive binding is a gain.", "known_errors": "This method missed our own marks against measurements. In r²SCAN+rVV10, dimers' binding on metals had a median error of 47% (0.09 eV; always guessing the measured median gives 34%), too strong in 6 of 14, with the right sign in 10 of 11 changes over 0.1 eV. Lone atoms' binding, nearly all on metals, had a median error of 26% (0.53 eV; always guessing the measured median gives 15%), too strong in 21 of 26, with the right sign in 48 of 62 changes over 0.1 eV. Whether the flat cluster of six is the lower gave the observed wetting in 50 of 59 pairs, and wrongly said 'wets' in 9 and 'does not wet' in 0, while guessing that metals alone are wetted gets 50. No nitride, silica or passivated face was among these. A search of twice the effort from another seed, on 25 random pairs of this sort, ended over 0.1 eV lower for 8 of 129 structures and as much higher for 1 (by at most 1.2 eV, or 11% of that one's binding against free atoms). It found 6 forms that the first hadn't, and missed 3. With a denser mesh (and a metal one layer thicker) or a wider sheet, the binding per atom of 12 clusters of four against free atoms moved by at most 0.09 eV (2%). Heaped less flat moved by at most 0.11 eV (10% of its mean size), but for one case whose new search missed the lowest heap, by 2.0 eV.", "doubts": ["Some of these results are doubtful; see the notes after them."], "energies_eV": {"heaped less flat, for the whole cluster (positive if flat is lower)": {"PBEsol": -0.29, "r²SCAN+rVV10": -0.17, "RPBE": -0.42}, "binding per atom, against lone adatoms": {"PBEsol": 0.81, "r²SCAN+rVV10": 0.84, "RPBE": 0.59}, "binding of the last atom, against a lone adatom": {"PBEsol": 1.07, "r²SCAN+rVV10": 1.03, "RPBE": 0.89}, "energy per atom over the bulk metal": {"PBEsol": 0.64, "r²SCAN+rVV10": 0.62, "RPBE": 0.43}, "binding per atom, against free atoms": {"PBEsol": 2.45, "r²SCAN+rVV10": 2.55, "RPBE": 1.59}, "binding against two clusters, of 3 and 2 atoms": {"PBEsol": 0.93, "r²SCAN+rVV10": 0.86, "RPBE": 0.39}}, "agreement_on_the_sign": {"heaped less flat, for the whole cluster (positive if flat is lower)": "all 3 methods agree", "binding per atom, against lone adatoms": "all 3 methods agree"}, "structures_in_PBEsol": {"surface_cell_ang": [[11.25, 0.0], [-4.16, 10.45]], "flat": {"shape": "planar", "raised_atoms": 0, "distances_between_neighbours_ang": [2.62, 2.63, 2.7, 2.73, 2.78, 2.91, 2.94], "each_atom's_nearest_in_the_slab_ang": ["O 2.17", "O 2.37, O 2.59", "O 2.23", "O 2.32", "O 2.32, O 2.61"], "heights_over_the_clean_slab's_highest_atom_but_H_ang": [1.3, 1.26, 1.25, 1.28, 1.22], "largest_move_of_a_slab_atom_but_H_ang": 0.24, "bader_charge_e": 1.23, "atoms'_Hirshfeld_moments_muB": [0.0, 0.0, 0.0, 0.0, 0.0], "moment_of_the_cell_muB": 3.3, "work_function_eV": 4.6, "binding_within_the_cluster_lifted_off_and_frozen_eV": 7.12, "binding_of_that_frozen_cluster_to_the_slab_eV": 4.81, "distance_to_its_periodic_image_ang": 6.3, "atoms_from_its_middle_ang": ["Ag 1.54 -2.32 0.03", "Ag 2.16 0.23 0.00", "Ag -0.24 1.89 -0.01", "Ag -0.63 -0.71 0.02", "Ag -2.84 0.90 -0.04"], "nearest_slab_atoms_ang": ["O 0.46 -3.81 -1.11", "O 1.32 3.09 -1.09", "O -2.06 -2.01 -1.25", "O -4.58 -0.19 -1.13", "O 3.87 1.34 -1.22", "O 1.57 0.68 -2.49", "O -2.35 0.40 -2.56", "O -0.99 2.42 -2.51", "O 0.23 -1.34 -2.51", "Ru 2.20 -1.20 -2.49", "O 2.81 -3.08 -2.40", "Ru -2.95 2.28 -2.55", "Ru -0.39 0.54 -2.57", "Ru 2.64 2.30 -2.36", "Ru -3.43 -1.20 -2.38", "Ru 0.14 4.02 -2.38", "Ru -0.82 -2.97 -2.39", "O 4.18 -1.10 -2.35", "Ru 1.69 -4.70 -2.36", "O -1.17 4.87 -1.32", "O -4.92 2.16 -2.40"]}, "heaped": {"shape": "three-dimensional", "raised_atoms": 1, "distances_between_neighbours_ang": [2.65, 2.65, 2.69, 2.69, 2.69, 2.69, 2.9, 2.91], "each_atom's_nearest_in_the_slab_ang": ["O 2.13", "O 2.13", "O 2.13", "O 2.13", "O 4.50"], "heights_over_the_clean_slab's_highest_atom_but_H_ang": [1.31, 1.31, 1.31, 1.31, 3.15], "largest_move_of_a_slab_atom_but_H_ang": 0.13, "bader_charge_e": 1.15, "atoms'_Hirshfeld_moments_muB": [0.0, 0.0, 0.0, 0.0, 0.0], "moment_of_the_cell_muB": 3.4, "work_function_eV": 4.27, "binding_within_the_cluster_lifted_off_and_frozen_eV": 6.7, "binding_of_that_frozen_cluster_to_the_slab_eV": 5.52, "distance_to_its_periodic_image_ang": 7.4, "atoms_from_its_middle_ang": ["Ag 1.94 0.28 -0.37", "Ag 0.46 -1.91 -0.37", "Ag -0.46 1.91 -0.37", "Ag -1.94 -0.28 -0.37", "Ag 0.00 0.00 1.47"], "nearest_slab_atoms_ang": ["O -3.02 -1.68 -1.56", "O -0.44 -3.43 -1.57", "O 3.02 1.68 -1.56", "O 0.44 3.43 -1.56", "Ru -1.29 0.88 -2.92", "Ru 1.29 -0.88 -2.92", "O -0.68 -1.00 -2.86", "O 0.68 1.00 -2.86", "O -1.91 2.74 -2.82", "O -3.26 0.76 -2.82", "O 3.26 -0.76 -2.82", "O 1.91 -2.74 -2.82", "Ru -1.77 -2.61 -2.80", "Ru 1.77 2.61 -2.80"]}}, "lone_adatom": {"binding_against_the_free_atom_eV": {"PBEsol": 1.64, "r²SCAN+rVV10": 1.71, "RPBE": 1.0}, "in_PBEsol": {"each_atom's_nearest_in_the_slab_ang": ["O 2.15"], "heights_over_the_clean_slab's_highest_atom_but_H_ang": [1.21], "largest_move_of_a_slab_atom_but_H_ang": 0.22, "bader_charge_e": 0.42, "atoms'_Hirshfeld_moments_muB": [0.0], "moment_of_the_cell_muB": 4.8, "work_function_eV": 4.84}}, "free_atom's_unpaired_electrons": {"PBEsol": 1.0, "r²SCAN+rVV10": 1.0, "RPBE": 1.0}, "bulk_metal_cohesive_energy_eV": {"PBEsol": 3.09, "r²SCAN+rVV10": 3.17, "RPBE": 2.02}, "clean_slab_in_PBEsol": {"work_function_eV": 5.39}, "other_runs": "Those of the lone adatom, the clean slab and the other references are in this pair's record of two atoms, and each smaller cluster's in its own.", "notes_on_the_results": {"doubts": ["The clean slab is magnetic in PBEsol, r²SCAN+rVV10 and RPBE, which may be an artefact, and the energies there include whatever of that magnetism the metal quenches."]}, "run_times": ["relaxations with a learned potential, and not DFT, 5 runs (113 atoms): 1 to 28 s each on one shared H100.", "search for a cluster's structures on the learned potential PET-MAD-S v1.6.0 (113 atoms): 750 s on 8 vCPUs (AMD EPYC).", "search for a cluster's structures on the learned potential PET-OMat-S v1.0.0 (113 atoms): 683 s on 8 vCPUs (AMD EPYC).", "PBEsol points of a first look at a cluster, in the DFT code, 9 runs (113 atoms): 118 to 536 s each on 16 vCPUs (AMD EPYC, Intel Xeon, Intel Xeon 6975P-C, Intel Xeon Platinum 8375C).", "PBEsol points of a first look at a cluster (first steps chosen on PET-OMat-S v1.0.0, corrected to them), in the DFT code, 4 runs (113 atoms): 190 to 438 s each on 16 vCPUs (AMD EPYC, AMD EPYC 9755, Intel Xeon).", "PBEsol points of a first look at a cluster (first steps chosen on PET-MAD-S v1.6.0, corrected to them), in the DFT code, 5 runs (113 atoms): 159 to 221 s each on 16 vCPUs (AMD EPYC, Intel Xeon, Intel Xeon 6975P-C).", "PBEsol points that relax a cluster (first steps chosen on PET-MAD-S v1.6.0, corrected to them), in the DFT code, 2 runs (113 atoms): 518 to 587 s each on 16 vCPUs (AMD EPYC, Intel Xeon).", "PBEsol points that relax a cluster, with the search for lower states (first steps chosen on PET-MAD-S v1.6.0, corrected to them), in the DFT code, 2 runs (113 atoms): 433 to 748 s each on 32 vCPUs (AMD EPYC).", "PBEsol points that relax a cluster, with the search for lower states (first steps chosen on PET-OMat-S v1.0.0, corrected to them), in the DFT code (113 atoms): 657 s on 32 vCPUs (Intel Xeon).", "r²SCAN+rVV10 points that relax a cluster, with the search for lower states (first steps chosen on PET-MAD-S v1.6.0, corrected to them), in the DFT code (113 atoms): 809 s on 32 vCPUs (AMD EPYC).", "RPBE points that relax a cluster, with the search for lower states (first steps chosen on PET-MAD-S v1.6.0, corrected to them), in the DFT code (113 atoms): 1,811 s on 32 vCPUs (AMD EPYC).", "PBEsol single points of a cluster lifted off its slab, with the search for lower states, in the DFT code, 2 runs (5 atoms): 29 to 45 s each on 8 vCPUs (AMD EPYC 9755).", "r²SCAN+rVV10 points that relax a cluster, with the search for lower states (first steps chosen on PET-OMat-S v1.0.0, corrected to them), in the DFT code (113 atoms): 1,235 s on 32 vCPUs (AMD EPYC).", "RPBE points that relax a cluster, with the search for lower states (first steps chosen on PET-OMat-S v1.0.0, corrected to them), in the DFT code (113 atoms): 1,358 s on 32 vCPUs (Intel Xeon)."]}